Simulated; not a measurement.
{"subject": "a clean grain boundary", "material": "NiAl (CsCl type)", "boundary": "Σ29 (520)[001] symmetric tilt boundary", "method": "Plane-wave PAW DFT in our DFT code, at 0 K, without vibrations or spin–orbit coupling. The cell is a periodic bicrystal of 96 atoms, with two equivalent boundaries about 13 Å apart. r²SCAN relaxed its atoms (to 0.01 eV/Å, from a shaken start in place of the program's test for saddles) and its third vector, with the other two held at r²SCAN's bulk lattice. The boundary's energy is the bicrystal's excess over the perfect crystal, on the same k-points in the plane. The work of separation is the energy to part one boundary into two faces in the same repeat, so it has no plastic work and no larger reconstruction. The faces are as the cut leaves them, and may keep part of the boundary. r²SCAN relaxed the faces on a coarser mesh, and their energy is on the bicrystal's. The values in PBEsol and RPBE are single points on r²SCAN's structures, scaled evenly to each method's own bulk volume. The bicrystal's mesh has 80 k-points, a Gaussian smearing of 0.15 eV is extrapolated to none, and the smooth cutoff's middle is 480 eV in r²SCAN, 450 eV in PBEsol and 450 eV in RPBE. The search for lower electronic states was on for these energies.", "search": "Potentials only proposed the structures. 460 trials, many with annealing, varied the grains' slide and the boundary's number of atoms, in repeats of up to 2 coincidence cells, at the crystal's own composition. Most ran on the learned potential NEP89, and the learned potential PET-MAD ranked the best. The first two searches, which were independent, ended on the same energy. r²SCAN relaxed 5 candidates, and this is the lowest that ended soundly, or the simplest within 0.003 J/m² plus 0.7% of it. The cut is the weakest that the potential found among 69 flat and wavy ones, with the two weakest compared in r²SCAN.", "lab_check": "Our energies of conducting compounds' boundaries have no lab check, as we found no usable measurement.", "our_tests": "These are of samples from all our crystals. Of 62 boundaries searched again, about three times as long and from other seeds, 4 fell by 3 to 5% in energy and no other by over 1%. In 30, grains 1.7 times as thick changed the energy by 1.3% on average (at most 6.5%), and the excess volume by 0.03 Å (10% of its mean). Relaxing 13 again, with no symmetry and the program's own tolerances and test for saddles, left 12 within 0.5%, while one grain of the other transformed. On six, VASP's r²SCAN was within 3% of our DFT code's in the work of separation, and in the energy within 4%, or 0.003 J/m² for a twin of 0.02.", "doubts": ["Its work of separation is an upper bound, as a larger repeat or a further search may find a weaker cut."], "geometry": {"relation": "The upper grain is the lower one turned by 180° about the boundary's normal.", "disorientation_deg": 43.6, "lower_grain's_directions": {"x": "[001]", "y": "[2-50]"}, "r²SCAN_lattice_constants_A": [2.864, 2.864, 2.864], "in_series": ["symmetric tilt about [001], at 43.6° (the tilt angle, which is 0° on (100))"]}, "boundary_energy_J_m2": {"r²SCAN": 1.342, "PBEsol": 1.262, "RPBE": 1.102}, "work_of_separation_J_m2": {"r²SCAN": 3.28, "PBEsol": 3.45, "RPBE": 2.66}, "agreement": "The methods agree on the sign of the boundary's energy, and span 18% of r²SCAN's value. The methods agree on the sign of the work of separation, and span 24% of r²SCAN's value.", "r²SCAN_form": {"about": "A bond joins unlike atoms within 3.1 Å, so any between like atoms go uncounted. An atom is disturbed if its nearest shells, of twelve or more atoms, lie, as a root mean square, over a tenth of the shortest bond from their places in either grain. A hole's radius is the distance from its middle to the nearest nucleus. Counts are for one boundary.", "excess_volume_A3_per_A2": 0.38, "repeat_in_coincidence_cells": 1, "repeat's_area_A2": 44.2, "the_boundary's_plane_is": "no mirror or glide plane", "disturbed_atoms_per_nm2": 40.8, "net_bonds_missing_per_nm2": 18.1, "bonds_cut_in_separation_per_nm2": 31.7, "shortest_distances_A": {"bicrystal": {"Al–Al": 2.54, "Al–Ni": 2.35, "Ni–Ni": 2.36}, "bulk": {"Al–Al": 2.86, "Al–Ni": 2.48, "Ni–Ni": 2.86}}, "roomiest_hole's_radius_A": {"bicrystal": 2.11, "bulk": 1.6}}, "r²SCAN_sites": {"about": "The 12 most disturbed of the boundary's unlike sites, and then the bulk's.", "columns": ["element", "height_over_the_boundary_A", "in_each_repeat", "bonds", "shortest_bond_A", "mean_bond_A", "voronoi_volume_A3"], "rows": [["Al", 0.41, 1, 6, 2.52, 2.55, 14.3], ["Ni", -0.79, 1, 6, 2.39, 2.43, 12.2], ["Al", -0.88, 1, 8, 2.41, 2.59, 13.7], ["Ni", 0.6, 1, 8, 2.47, 2.54, 12.9], ["Al", -0.74, 1, 6, 2.38, 2.42, 12.3], ["Ni", 0.4, 1, 6, 2.35, 2.4, 11.3], ["Al", 1.78, 1, 6, 2.4, 2.48, 12.8], ["Al", -2.26, 1, 6, 2.41, 2.45, 13.2], ["Al", 0.71, 1, 8, 2.44, 2.51, 12.8], ["Ni", -1.5, 1, 8, 2.41, 2.47, 12.2], ["Al", -1.16, 1, 8, 2.45, 2.56, 13.3], ["Ni", 1.06, 1, 8, 2.53, 2.58, 13.5], ["Ni", "bulk", null, 8, 2.48, 2.48, 11.7], ["Al", "bulk", null, 8, 2.48, 2.48, 11.7]]}, "r²SCAN_other_forms": [{"repeat_in_coincidence_cells": 2, "boundary_energy_J_m2": 1.424, "excess_volume_A3_per_A2": 0.42}, {"repeat_in_coincidence_cells": 1, "boundary_energy_J_m2": 1.452, "excess_volume_A3_per_A2": 0.37}], "r²SCAN_structure": {"about": "The relaxed bicrystal, in Cartesian Å. One boundary lies at z = 13.15, and the other at about 0.", "cell": [[2.864, 0.0, 0.0], [0.0, 15.422, 0.0], [0.0, 0.0, 26.292]], "atoms": ["Ni 0.00 2.04 0.40", "Al 1.43 12.81 0.41", "Ni 0.00 8.52 0.60", "Al 1.43 3.99 0.71", "Ni 0.00 14.81 1.06", "Ni 0.00 5.93 1.60", "Al 1.43 10.33 1.78", "Al 1.43 1.21 2.07", "Ni 0.00 12.23 2.40", "Al 1.43 7.71 2.47", "Ni 0.00 3.20 2.71", "Al 1.43 14.08 3.05", "Al 1.43 5.06 3.42", "Ni 0.00 9.49 3.52", "Ni 0.00 0.48 3.93", "Al 1.43 11.39 4.28", "Ni 0.00 6.87 4.30", "Al 1.43 2.39 4.60", "Ni 0.00 13.27 4.96", "Al 1.43 8.70 5.30", "Ni 0.00 4.27 5.30", "Al 1.43 15.12 5.75", "Ni 0.00 10.55 6.16", "Al 1.43 6.10 6.18", "Ni 0.00 1.58 6.49", "Al 1.43 12.44 6.85", "Ni 0.00 7.92 7.14", "Al 1.43 3.47 7.20", "Ni 0.00 14.31 7.61", "Al 1.43 9.75 8.02", "Ni 0.00 5.33 8.02", "Al 1.43 0.75 8.34", "Ni 0.00 11.64 8.72", "Al 1.43 7.14 8.96", "Ni 0.00 2.64 9.04", "Al 1.43 13.51 9.48", "Al 1.43 4.49 9.84", "Ni 0.00 8.92 9.95", "Ni 0.00 15.34 10.25", "Al 1.43 10.86 10.59", "Ni 0.00 6.37 10.78", "Al 1.43 1.80 10.89", "Ni 0.00 12.73 11.28", "Ni 0.00 3.59 11.64", "Al 1.43 8.15 11.98", "Al 1.43 14.83 12.27", "Ni 0.00 10.10 12.35", "Al 1.43 5.39 12.41", "Ni 0.00 13.38 13.55", "Al 1.43 2.61 13.56", "Ni 0.00 6.90 13.74", "Al 1.43 11.43 13.85", "Ni 0.00 0.62 14.21", "Ni 0.00 9.50 14.75", "Al 1.43 5.09 14.93", "Al 1.43 14.21 15.21", "Ni 0.00 3.19 15.55", "Al 1.43 7.71 15.62", "Ni 0.00 12.22 15.85", "Al 1.43 1.35 16.19", "Al 1.43 10.36 16.57", "Ni 0.00 5.93 16.66", "Ni 0.00 14.95 17.07", "Al 1.43 4.04 17.43", "Ni 0.00 8.55 17.45", "Al 1.43 13.04 17.74", "Ni 0.00 2.15 18.11", "Al 1.43 6.72 18.44", "Ni 0.00 11.15 18.45", "Al 1.43 0.30 18.90", "Ni 0.00 4.87 19.30", "Al 1.43 9.32 19.33", "Ni 0.00 13.84 19.64", "Al 1.43 2.98 20.00", "Ni 0.00 7.50 20.29", "Al 1.43 11.95 20.34", "Ni 0.00 1.12 20.75", "Al 1.43 5.67 21.16", "Ni 0.00 10.10 21.17", "Al 1.43 14.67 21.49", "Ni 0.00 3.78 21.86", "Al 1.43 8.28 22.11", "Ni 0.00 12.78 22.19", "Al 1.43 1.91 22.63", "Al 1.43 10.93 22.99", "Ni 0.00 6.50 23.09", "Ni 0.00 0.08 23.40", "Al 1.43 4.56 23.74", "Ni 0.00 9.05 23.93", "Al 1.43 13.62 24.03", "Ni 0.00 2.69 24.43", "Ni 0.00 11.83 24.79", "Al 1.43 7.27 25.13", "Al 1.43 0.59 25.41", "Ni 0.00 5.32 25.50", "Al 1.43 10.03 25.55"]}, "notes_on_the_results": {"doubts": ["In r²SCAN the cleaved cell is spin-polarised."]}, "run_times": ["search for the boundary's low forms, on the learned potential NEP89 (in LAMMPS) and the learned potential PET-MAD, 2 runs: 360 to 402 s each on 16 vCPUs (AMD EPYC, Intel Xeon).", "r²SCAN relaxation of the bulk, in our DFT code (2 atoms): 13 s on 16 vCPUs (AMD EPYC).", "r²SCAN relaxation of one form of the boundary, with single points of it and of the perfect crystal, in our DFT code, 4 runs (96 atoms): 265 to 329 s each on 16 vCPUs (AMD EPYC).", "r²SCAN relaxation of one form of the boundary, with single points of it and of the perfect crystal, in our DFT code (184 atoms): 385 s on 32 vCPUs (AMD EPYC).", "r²SCAN single points of the bicrystal and the perfect crystal, in our DFT code, 2 runs (96 atoms): 666 to 759 s each on 16 vCPUs (AMD EPYC).", "search for the weakest cut, on the learned potential PET-MAD (96 atoms): 47 s on 16 vCPUs (Intel Xeon).", "r²SCAN relaxation and single point of the cleaved cell, in our DFT code, 2 runs (96 atoms): 803 to 1,282 s each on 32 vCPUs (AMD EPYC).", "PBEsol relaxation of the bulk, in our DFT code (2 atoms): 12 s on 16 vCPUs (AMD EPYC).", "PBEsol single points of the bicrystal and the perfect crystal, in our DFT code (96 atoms): 503 s on 16 vCPUs (AMD EPYC).", "PBEsol single point of the cleaved cell, in our DFT code (96 atoms): 152 s on 32 vCPUs (AMD EPYC).", "RPBE relaxation of the bulk, in our DFT code (2 atoms): 17 s on 16 vCPUs (AMD EPYC).", "RPBE single points of the bicrystal and the perfect crystal, in our DFT code (96 atoms): 284 s on 16 vCPUs (AMD EPYC).", "RPBE single point of the cleaved cell, in our DFT code (96 atoms): 176 s on 32 vCPUs (AMD EPYC).", "r²SCAN single points of the bicrystal and the perfect crystal, in our DFT code (184 atoms): 1,007 s on 32 vCPUs (AMD EPYC)."]}